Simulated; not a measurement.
{"step": "SiH2* → SiH* + H*", "face": "Ir(211)", "method": "r²SCAN+rVV10 single points in two plane-wave PAW programs, our DFT code and VASP 6.6.1 (at 600 eV, mostly on its GW or hard potentials, with real-space projectors and from a rough start in RPBE), on a saddle and the minima on its two sides, as rev-vdW-DF2 made them from a learned potential's path. They share the slab of 72 atoms, the k-mesh and the smearing. Both values are without spin, so that they can be compared. rev-vdW-DF2 found no moment at the saddle, though r²SCAN may have a lower, magnetic state. The minima needn't be the lowest states of the reactants and products, and a star marks what is adsorbed. This tests the programs, and says nothing of the functional's own error.", "bonded": {"before": "Si to 2 Ir", "top": "Si to 2 Ir", "after": "Si to 5 Ir; H to 1 Ir"}, "top_above_the_minimum_before_it_eV": {"our DFT code": 0.046, "VASP": 0.048, "difference": "0.002 eV, of values near zero"}, "top_above_the_minimum_after_it_eV": {"our DFT code": 1.528, "VASP": 1.521, "difference": "0.007 eV, 0.5% of their mean size"}, "run_times": ["r²SCAN+rVV10 single point on a slab in our DFT code, with a search for lower electronic states, 3 runs (75 atoms): 177 to 501 s each on 16 vCPUs (AMD EPYC, Intel Xeon)."]}